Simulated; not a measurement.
{"series": "Thermal ALD on W(110) from WBr5", "what_changes": "the co-reactant", "about": "These values are gathered from the members' own records, and the series may have further members that aren't given here. A pair of members is compared in the methods that have both. The methods disagree on it if two put it in opposite orders, each by more than any stated margin, and it's otherwise too close to tell if one is within that margin. Signs are counted likewise. A percentage is null where the mean size is within the margin. Agreement between methods doesn't show that they're right.", "quantities": [{"quantity": "the lowest temperature at which the film grows, limited or not, in K", "methods_and_checks": ["Our own mean-field simulations of thermal ALD on one face of the film, every 25 °C from 50 to 650 °C, with rate constants from plane-wave DFT: rev-vdW-DF2's structures and vibrations, and each functional's single points. Doses are 10 Pa of the precursor for 2 s and 100 Pa of each co-reactant for 10 s. optB88-vdW is close kin to rev-vdW-DF2, and RPBE has no dispersion, which can give a molecule a false barrier to landing. The model has only the film's own surface and buries free carbon only where a quantity says so, so it can miss the decomposition that ends a real window. It assumes that by-products never return, so that an uphill cycle can run, that a dose of Si or B limits itself, and that just one layer of a compound film can react in a cycle, and mixes freely. It also assumes that H and a co-reactant's own species don't crowd the precursor's, though in DFT's layers they do. Many windows rest on that, so a note gives rev-vdW-DF2's value with shared crowding where it differs. Each cycle has its own list of steps, whose choice can change a carbon-bearing precursor's growth hundreds of times, and decide whether there is any. A full layer can jam, since a step's products need their whole size in it, which can give a false lack of growth. Growth can be very sensitive to those sizes: making one residue 7% smaller cut one cycle's a hundredfold, and giving fragments that differ only in H their own sizes, in place of one, moved some onsets by over 200 K, in several functionals alike. Growth counts as the film's where it's near its composition, the precursor doesn't go on depositing with its residues, and no one foreign solid stays favoured, with over one atom a nm² of its foreign elements on the face, through all the doses (in unlimited growth, the precursor's) of the last cycle, or of most of the last ones where they swing. One usually is after some dose, so a real film may be impure. Growth doesn't count as self-limited where a longer dose of the precursor, or of a co-reactant with Al or Zn, was found to raise the deposit steeply, to several layers. All four functionals put every checked deposition from a halide, a carbonyl or RuO4 too far uphill, by about half of its enthalpy's mean size, so a lack of growth, or etching, may be false even where they agree. This model missed our pass mark against published processes (70% of each outcome right, and temperatures within 50 K, better than guessing their median and 75% in order). So did an earlier version, whose cases guided its changes. It ran at its own doses, on flat faces, and is fitted to no case, but wasn't built blind to any. Growth counted, self-limited or not, at any temperature that the paper tried, unless one foreign solid stayed favoured. The figures are rev-vdW-DF2's. Its new cases are too few for a pass. Of 6 processes that grew the metal, it grew it in 3, but all of those are just old cases with one more dose. In 6 that grew an oxide or a nitride, it grew no metal, but nothing else either. For 7 precursors, its temperatures of decomposition were a mean 219 K from the published ones (42% of the absolute temperature; +162 K with its sign), or 120 K (23%; +40 K) if their carbon can become graphite, against 85 K for guessing their median. Many of the published ones are only upper bounds, and one is disputed. On the old cases, which are no test of the changes, it grew the metal in 19 of the 24 that did (RPBE in 4, and rev-vdW-DF2 in 2 if every adsorbate crowds every other), and wrongly in 3 of the 11 that didn't. It was off by 78 K (16%; +58 K) in 18 lowest reported temperatures of growth, against 47 K for guessing, and by 267 K (50%; +255 K) in 8 of decomposition, or 126 K (24%; +37 K) with graphite, against 86 K. Temperatures outside 50 to 650 °C count as those ends, and without graphite 9 of the 15 precursors didn't decompose below 650 °C. Most of the processes that grew the metal burn the ligands of Ru, Rh or Ir, and none confirms the model's growth from a chloride, or of a silicide or an aluminide. The model also missed our pass mark on published processes for Co, Cu, Ni, Pt, W and four nitrides, with no silicide or aluminide among them. They were listed beforehand, but the model was then changed after runs on closely related cycles, and a few weren't calculated. In rev-vdW-DF2 it grew the metal in 13 of 15 that did (7 if every adsorbate crowds every other, and 4 in RPBE), though two of those were only a Cu precursor's own decomposition. The count stayed at 13 until more of nitrogen's steps were added, which made it 14, but that came after these results had been seen, so the gain is no test. It grew the metal in just 2 of 12 more that had been set aside as poorer tests. It grew a conducting nitride in 2 of 10 that did, and only from 450 °C. Of 28 that gave an oxide, another nitride or nothing, it wrongly grew the conductor in 11 (4 with that crowding), and nothing in 14. With O₂ or O₃ as the only co-reactant, all 12 processes of Co, Cu, Ni and W really gave oxides, but it gave the metal in 7. It was off by a mean 122 K (23% of the absolute temperature; +89 K with its sign) in 11 lowest reported temperatures of growth, most of all on the nitrides, against 79 K for guessing their median. In 11 temperatures of decomposition, many only bounds and none on Cu or Ni, it was off by 264 K (51%; +264 K), or 135 K (26%; +84 K) with graphite, against 66 K. Those figures count as 650 °C the 2 that didn't grow below that, and the 7 that didn't decompose (1 with graphite)."], "members": [{"member": "(CH3)2NNH2", "note": "None up to 923 K in rev-vdW-DF2, r²SCAN+rVV10, optB88-vdW and RPBE. The cycles already deposit from 823 K in RPBE (solid WC), and only the favouring of that solid keeps this from counting. How much of it would form wasn't calculated. WBr4 (which is assumed to be as volatile as WCl4) leaves as fast as its vapour pressure in the model allows at 150 °C in rev-vdW-DF2; 200 °C in optB88-vdW. That rate is an upper bound, and the pressure can be several powers of ten off, so any etching, onset or end of growth there is unsure. Up to 400 °C the film is etched as WBr4 (which is assumed to be as volatile as WCl4) in only some functionals (375 to 400 °C in RPBE), so that may be their error."}, {"member": "(CH3)3CNH2", "note": "None up to 923 K in optB88-vdW and RPBE. WBr4 (which is assumed to be as volatile as WCl4) leaves as fast as its vapour pressure in the model allows at 150 °C in rev-vdW-DF2; 200 °C in optB88-vdW. That rate is an upper bound, and the pressure can be several powers of ten off, so any etching, onset or end of growth there is unsure. Up to 400 °C the film is etched as WBr4 (which is assumed to be as volatile as WCl4) in only some functionals (375 to 400 °C in RPBE), so that may be their error.", "rev-vdW-DF2": 723.0, "r²SCAN+rVV10": 798.0}, {"member": "Al(CH3)3", "note": "None up to 923 K in rev-vdW-DF2, r²SCAN+rVV10, optB88-vdW and RPBE. WBr4 (which is assumed to be as volatile as WCl4) leaves as fast as its vapour pressure in the model allows at 150 °C in rev-vdW-DF2; 200 °C in optB88-vdW. That rate is an upper bound, and the pressure can be several powers of ten off, so any etching, onset or end of growth there is unsure."}, {"member": "AlH3(N(CH3)3)", "note": "Perhaps lower in rev-vdW-DF2 and optB88-vdW. With shared crowding, 473 K. WBr4 (which is assumed to be as volatile as WCl4) leaves as fast as its vapour pressure in the model allows at 125 to 150 °C in rev-vdW-DF2; 75 to 125 °C in r²SCAN+rVV10; 150 to 200 °C in optB88-vdW. That rate is an upper bound, and the pressure can be several powers of ten off, so any etching, onset or end of growth there is unsure. At 75 °C in rev-vdW-DF2 the cycles don't settle, but swing, and their mean is given. Such swings need the model's uniform layer, and may not be real. Whether the film grows up to 400 °C in rev-vdW-DF2 is reversed if a metal atom can join or leave the film with one halogen, as at a kink.", "rev-vdW-DF2": 323.0, "r²SCAN+rVV10": 373.0, "optB88-vdW": 323.0, "RPBE": 398.0}, {"member": "B2H6", "note": "None up to 923 K in RPBE. With shared crowding, none. The cycles already deposit from 523 K in rev-vdW-DF2 (solid WB), 573 K in r²SCAN+rVV10 (solid W2B), 498 K in optB88-vdW (solid W2B) and 473 K in RPBE (solid WB), and only the favouring of that solid keeps this from counting. How much of it would form wasn't calculated. WBr4 (which is assumed to be as volatile as WCl4) leaves as fast as its vapour pressure in the model allows at 150 °C in rev-vdW-DF2; 175 to 225 °C in optB88-vdW. That rate is an upper bound, and the pressure can be several powers of ten off, so any etching, onset or end of growth there is unsure.", "rev-vdW-DF2": 823.0, "r²SCAN+rVV10": 823.0, "optB88-vdW": 723.0}, {"member": "CH3CH(CH3)OH", "note": "None up to 923 K in optB88-vdW and RPBE. WBr4 (which is assumed to be as volatile as WCl4) leaves as fast as its vapour pressure in the model allows at 150 °C in rev-vdW-DF2; 200 °C in optB88-vdW. That rate is an upper bound, and the pressure can be several powers of ten off, so any etching, onset or end of growth there is unsure. Up to 400 °C the film is etched as WBr4 (which is assumed to be as volatile as WCl4) in only some functionals (375 to 400 °C in RPBE), so that may be their error.", "rev-vdW-DF2": 723.0, "r²SCAN+rVV10": 798.0}, {"member": "CH3CH2I and then H2", "note": "None up to 923 K in rev-vdW-DF2, r²SCAN+rVV10, optB88-vdW and RPBE. With shared crowding, 698 K. Its outcome depends on steps whose tops weren't found. WBr4 (which is assumed to be as volatile as WCl4) leaves as fast as its vapour pressure in the model allows at 150 °C in rev-vdW-DF2; 200 °C in optB88-vdW. That rate is an upper bound, and the pressure can be several powers of ten off, so any etching, onset or end of growth there is unsure. Up to 400 °C the film is etched as WBr4 (which is assumed to be as volatile as WCl4) in only some functionals (375 to 400 °C in RPBE), so that may be their error."}, {"member": "CH3CH2OH", "note": "None up to 923 K in rev-vdW-DF2, r²SCAN+rVV10, optB88-vdW and RPBE. With shared crowding, 723 K. The cycles already deposit from 848 K in RPBE (solid WC), and only the favouring of that solid keeps this from counting. How much of it would form wasn't calculated. WBr4 (which is assumed to be as volatile as WCl4) leaves as fast as its vapour pressure in the model allows at 150 °C in rev-vdW-DF2; 200 °C in optB88-vdW. That rate is an upper bound, and the pressure can be several powers of ten off, so any etching, onset or end of growth there is unsure. Up to 400 °C the film is etched as WBr4 (which is assumed to be as volatile as WCl4) in only some functionals (375 to 400 °C in RPBE), so that may be their error."}, {"member": "CH3OH", "note": "None up to 923 K in rev-vdW-DF2, r²SCAN+rVV10, optB88-vdW and RPBE. WBr4 (which is assumed to be as volatile as WCl4) leaves as fast as its vapour pressure in the model allows at 150 °C in rev-vdW-DF2; 200 °C in optB88-vdW. That rate is an upper bound, and the pressure can be several powers of ten off, so any etching, onset or end of growth there is unsure. Up to 400 °C the film is etched as WBr4 (which is assumed to be as volatile as WCl4) in only some functionals (375 to 400 °C in RPBE), so that may be their error."}, {"member": "H2", "note": "None up to 923 K in optB88-vdW and RPBE. With shared crowding, 723 K. Its outcome depends on steps whose tops weren't found. WBr4 (which is assumed to be as volatile as WCl4) leaves as fast as its vapour pressure in the model allows at 150 °C in rev-vdW-DF2; 200 °C in optB88-vdW. That rate is an upper bound, and the pressure can be several powers of ten off, so any etching, onset or end of growth there is unsure. Growth counts as self-limited at 525 °C in rev-vdW-DF2; 575 to 600 °C in r²SCAN+rVV10, though it's unlimited at a lower temperature. Only thresholds tell the two apart, so it may still rise in step with the dose. Up to 400 °C the film is etched as WBr4 (which is assumed to be as volatile as WCl4) in only some functionals (375 to 400 °C in RPBE), so that may be their error.", "rev-vdW-DF2": 673.0, "r²SCAN+rVV10": 723.0}, {"member": "H2O", "note": "None up to 923 K in rev-vdW-DF2, r²SCAN+rVV10, optB88-vdW and RPBE. WBr4 (which is assumed to be as volatile as WCl4) leaves as fast as its vapour pressure in the model allows at 150 °C in rev-vdW-DF2; 200 °C in optB88-vdW. That rate is an upper bound, and the pressure can be several powers of ten off, so any etching, onset or end of growth there is unsure. Near or below the simulated amounts of O*, DFT's layers rebuild the face or react, so their saturation is unsure, and a real face may go on reacting."}, {"member": "HCHO", "note": "None up to 923 K in rev-vdW-DF2, r²SCAN+rVV10, optB88-vdW and RPBE. WBr4 (which is assumed to be as volatile as WCl4) leaves as fast as its vapour pressure in the model allows at 150 °C in rev-vdW-DF2; 200 °C in optB88-vdW. That rate is an upper bound, and the pressure can be several powers of ten off, so any etching, onset or end of growth there is unsure. Near or below the simulated amounts of O*, DFT's layers rebuild the face or react, so their saturation is unsure, and a real face may go on reacting."}, {"member": "HCOOH", "note": "None up to 923 K in rev-vdW-DF2, r²SCAN+rVV10, optB88-vdW and RPBE. WBr4 (which is assumed to be as volatile as WCl4) leaves as fast as its vapour pressure in the model allows at 150 °C in rev-vdW-DF2; 200 °C in optB88-vdW. That rate is an upper bound, and the pressure can be several powers of ten off, so any etching, onset or end of growth there is unsure. Near or below the simulated amounts of O*, DFT's layers rebuild the face or react, so their saturation is unsure, and a real face may go on reacting."}, {"member": "HI and then H2", "note": "With shared crowding, 373 K. Its outcome depends on steps whose tops weren't found. WBr4 (which is assumed to be as volatile as WCl4) leaves as fast as its vapour pressure in the model allows at 150 °C in rev-vdW-DF2; 75 °C in r²SCAN+rVV10; 175 to 200 °C in optB88-vdW. That rate is an upper bound, and the pressure can be several powers of ten off, so any etching, onset or end of growth there is unsure. Up to 400 °C the film is etched as WBr4 (which is assumed to be as volatile as WCl4) in only some functionals (400 °C in RPBE), so that may be their error.", "rev-vdW-DF2": 348.0, "r²SCAN+rVV10": 373.0, "optB88-vdW": 373.0, "RPBE": 498.0}, {"member": "N2H4", "note": "None up to 923 K in optB88-vdW and RPBE. With shared crowding, 698 K. WBr4 (which is assumed to be as volatile as WCl4) leaves as fast as its vapour pressure in the model allows at 150 °C in rev-vdW-DF2; 200 °C in optB88-vdW. That rate is an upper bound, and the pressure can be several powers of ten off, so any etching, onset or end of growth there is unsure. Up to 400 °C the film is etched as WBr4 (which is assumed to be as volatile as WCl4) in only some functionals (375 to 400 °C in RPBE), so that may be their error. Near or below the simulated amounts of NH* and N*, DFT's layers rebuild the face or react, so their saturation is unsure, and a real face may go on reacting.", "rev-vdW-DF2": 723.0, "r²SCAN+rVV10": 798.0}, {"member": "NH3", "note": "None up to 923 K in optB88-vdW and RPBE. With shared crowding, 698 K. WBr4 (which is assumed to be as volatile as WCl4) leaves as fast as its vapour pressure in the model allows at 150 °C in rev-vdW-DF2; 200 °C in optB88-vdW. That rate is an upper bound, and the pressure can be several powers of ten off, so any etching, onset or end of growth there is unsure. Up to 400 °C the film is etched as WBr4 (which is assumed to be as volatile as WCl4) in only some functionals (375 to 400 °C in RPBE), so that may be their error. Near or below the simulated amounts of NH* and N*, DFT's layers rebuild the face or react, so their saturation is unsure, and a real face may go on reacting.", "rev-vdW-DF2": 723.0, "r²SCAN+rVV10": 798.0}, {"member": "NH3 and then H2", "note": "None up to 923 K in optB88-vdW and RPBE. Its outcome depends on steps whose tops weren't found. WBr4 (which is assumed to be as volatile as WCl4) leaves as fast as its vapour pressure in the model allows at 150 °C in rev-vdW-DF2; 200 °C in optB88-vdW. That rate is an upper bound, and the pressure can be several powers of ten off, so any etching, onset or end of growth there is unsure. Growth counts as self-limited at 525 °C in rev-vdW-DF2; 575 to 600 °C in r²SCAN+rVV10, though it's unlimited at a lower temperature. Only thresholds tell the two apart, so it may still rise in step with the dose. Up to 400 °C the film is etched as WBr4 (which is assumed to be as volatile as WCl4) in only some functionals (375 to 400 °C in RPBE), so that may be their error. Near or below the simulated amounts of NH* and N*, DFT's layers rebuild the face or react, so their saturation is unsure, and a real face may go on reacting.", "rev-vdW-DF2": 673.0, "r²SCAN+rVV10": 723.0}, {"member": "O2", "note": "None up to 923 K in rev-vdW-DF2, r²SCAN+rVV10, optB88-vdW and RPBE. WBr4 (which is assumed to be as volatile as WCl4) leaves as fast as its vapour pressure in the model allows at 150 °C in rev-vdW-DF2; 200 °C in optB88-vdW. That rate is an upper bound, and the pressure can be several powers of ten off, so any etching, onset or end of growth there is unsure. Near or below the simulated amounts of O*, DFT's layers rebuild the face or react, so their saturation is unsure, and a real face may go on reacting."}, {"member": "O2 and then CH3OH", "note": "None up to 923 K in rev-vdW-DF2, r²SCAN+rVV10, optB88-vdW and RPBE. WBr4 (which is assumed to be as volatile as WCl4) leaves as fast as its vapour pressure in the model allows at 150 °C in rev-vdW-DF2; 200 °C in optB88-vdW. That rate is an upper bound, and the pressure can be several powers of ten off, so any etching, onset or end of growth there is unsure. Near or below the simulated amounts of O*, DFT's layers rebuild the face or react, so their saturation is unsure, and a real face may go on reacting."}, {"member": "O2 and then H2", "note": "None up to 923 K in rev-vdW-DF2, r²SCAN+rVV10, optB88-vdW and RPBE. WBr4 (which is assumed to be as volatile as WCl4) leaves as fast as its vapour pressure in the model allows at 150 °C in rev-vdW-DF2; 200 °C in optB88-vdW. That rate is an upper bound, and the pressure can be several powers of ten off, so any etching, onset or end of growth there is unsure. Near or below the simulated amounts of O*, DFT's layers rebuild the face or react, so their saturation is unsure, and a real face may go on reacting."}, {"member": "O2 and then NH3", "note": "None up to 923 K in rev-vdW-DF2, r²SCAN+rVV10, optB88-vdW and RPBE. WBr4 (which is assumed to be as volatile as WCl4) leaves as fast as its vapour pressure in the model allows at 150 °C in rev-vdW-DF2; 200 °C in optB88-vdW. That rate is an upper bound, and the pressure can be several powers of ten off, so any etching, onset or end of growth there is unsure. Near or below the simulated amounts of NH*, N* and O*, DFT's layers rebuild the face or react, so their saturation is unsure, and a real face may go on reacting."}, {"member": "Si2H6", "note": "Perhaps lower in RPBE. With shared crowding, none. The cycles already deposit from 323 K in rev-vdW-DF2 (solid WSi2), 373 K in r²SCAN+rVV10 (solid WSi2) and 323 K in optB88-vdW (solid WSi2), and only the favouring of that solid keeps this from counting. How much of it would form wasn't calculated. At 300 °C rev-vdW-DF2 favours solid WSi2 after Si2H6, by 0.54 eV an atom. The model keeps such atoms on top, for another dose to remove, so a real film may be less pure, or that solid. WBr4 (which is assumed to be as volatile as WCl4) leaves as fast as its vapour pressure in the model allows at 150 to 175 °C in rev-vdW-DF2; 75 and 125 °C in r²SCAN+rVV10; 150 to 225 °C in optB88-vdW. That rate is an upper bound, and the pressure can be several powers of ten off, so any etching, onset or end of growth there is unsure. ", "rev-vdW-DF2": 448.0, "r²SCAN+rVV10": 498.0, "optB88-vdW": 423.0, "RPBE": 323.0}, {"member": "SiH(CH3)3", "note": "None up to 923 K in rev-vdW-DF2, r²SCAN+rVV10, optB88-vdW and RPBE. With shared crowding, 723 K. WBr4 (which is assumed to be as volatile as WCl4) leaves as fast as its vapour pressure in the model allows at 150 °C in rev-vdW-DF2; 200 °C in optB88-vdW. That rate is an upper bound, and the pressure can be several powers of ten off, so any etching, onset or end of growth there is unsure."}, {"member": "SiH4", "note": "Perhaps lower in RPBE. With shared crowding, none. The cycles already deposit from 323 K in rev-vdW-DF2 (solid WSi2), 373 K in r²SCAN+rVV10 (solid WSi2) and 323 K in optB88-vdW (solid WSi2), and only the favouring of that solid keeps this from counting. How much of it would form wasn't calculated. At 300 °C rev-vdW-DF2 favours solid WSi2 after SiH4, by 0.72 eV an atom. The model keeps such atoms on top, for another dose to remove, so a real film may be less pure, or that solid. WBr4 (which is assumed to be as volatile as WCl4) leaves as fast as its vapour pressure in the model allows at 150 to 175 °C in rev-vdW-DF2; 75 and 125 °C in r²SCAN+rVV10; 150 to 225 °C in optB88-vdW. That rate is an upper bound, and the pressure can be several powers of ten off, so any etching, onset or end of growth there is unsure. ", "rev-vdW-DF2": 448.0, "r²SCAN+rVV10": 498.0, "optB88-vdW": 423.0, "RPBE": 323.0}, {"member": "Zn(C2H5)2", "note": "None up to 923 K in rev-vdW-DF2, r²SCAN+rVV10, optB88-vdW and RPBE. The cycles already deposit from 348 K in RPBE (solid WC), and only the favouring of that solid keeps this from counting. How much of it would form wasn't calculated. WBr4 (which is assumed to be as volatile as WCl4) or Zn leaves as fast as its vapour pressure in the model allows at 150 °C in rev-vdW-DF2; 75 and 200 °C in r²SCAN+rVV10; 200 °C in optB88-vdW. That rate is an upper bound, and the pressure can be several powers of ten off, so any etching, onset or end of growth there is unsure."}, {"member": "chd", "note": "None up to 923 K in rev-vdW-DF2, r²SCAN+rVV10, optB88-vdW and RPBE. With shared crowding, 723 K. The cycles already deposit from 723 K in rev-vdW-DF2 (solid C) and 798 K in r²SCAN+rVV10 (solid WC), and only the favouring of that solid keeps this from counting. How much of it would form wasn't calculated. WBr4 (which is assumed to be as volatile as WCl4) leaves as fast as its vapour pressure in the model allows at 150 °C in rev-vdW-DF2; 200 °C in optB88-vdW. That rate is an upper bound, and the pressure can be several powers of ten off, so any etching, onset or end of growth there is unsure. Up to 400 °C the film is etched as WBr4 (which is assumed to be as volatile as WCl4) in only some functionals (375 to 400 °C in RPBE), so that may be their error."}], "agreement": {"margin": 25.0, "all methods but RPBE": {"on_each_member's_sign": {"agree": 11, "disagree": 0}, "on_each_pair's_order": {"agree": 42, "disagree": 0, "too_close_to_tell": 13}}, "all methods": {"on_each_member's_sign": {"agree": 11, "disagree": 0}, "on_each_pair's_order": {"agree": 38, "disagree": 4, "too_close_to_tell": 13}}, "r²SCAN+rVV10 against rev-vdW-DF2": {"on_each_member's_sign": {"agree": 11, "disagree": 0}, "on_each_pair's_order": {"agree": 42, "disagree": 0, "too_close_to_tell": 13}, "mean_difference": 52.3, "mean_absolute_difference_as_percent_of_the_mean_size": 8.7, "mean_absolute_difference_in_changes_between_members_as_percent_of_their_mean_size": 12.9}, "optB88-vdW against rev-vdW-DF2": {"on_each_member's_sign": {"agree": 5, "disagree": 0}, "on_each_pair's_order": {"agree": 8, "disagree": 0, "too_close_to_tell": 2}, "mean_difference": -25.0, "mean_absolute_difference_as_percent_of_the_mean_size": 7.3, "mean_absolute_difference_in_changes_between_members_as_percent_of_their_mean_size": 25.0}, "RPBE against rev-vdW-DF2": {"on_each_member's_sign": {"agree": 4, "disagree": 0}, "on_each_pair's_order": {"agree": 0, "disagree": 4, "too_close_to_tell": 2}, "mean_difference": -6.25, "mean_absolute_difference_as_percent_of_the_mean_size": 30.3, "mean_absolute_difference_in_changes_between_members_as_percent_of_their_mean_size": 215.8}}}, {"quantity": "the width of the film's window of self-limited growth up to 400 °C, in K (25 for each temperature in it)", "methods_and_checks": ["Our own mean-field simulations of thermal ALD on one face of the film, every 25 °C from 50 to 650 °C, with rate constants from plane-wave DFT: rev-vdW-DF2's structures and vibrations, and each functional's single points. Doses are 10 Pa of the precursor for 2 s and 100 Pa of each co-reactant for 10 s. optB88-vdW is close kin to rev-vdW-DF2, and RPBE has no dispersion, which can give a molecule a false barrier to landing. The model has only the film's own surface and buries free carbon only where a quantity says so, so it can miss the decomposition that ends a real window. It assumes that by-products never return, so that an uphill cycle can run, that a dose of Si or B limits itself, and that just one layer of a compound film can react in a cycle, and mixes freely. It also assumes that H and a co-reactant's own species don't crowd the precursor's, though in DFT's layers they do. Many windows rest on that, so a note gives rev-vdW-DF2's value with shared crowding where it differs. Each cycle has its own list of steps, whose choice can change a carbon-bearing precursor's growth hundreds of times, and decide whether there is any. A full layer can jam, since a step's products need their whole size in it, which can give a false lack of growth. Growth can be very sensitive to those sizes: making one residue 7% smaller cut one cycle's a hundredfold, and giving fragments that differ only in H their own sizes, in place of one, moved some onsets by over 200 K, in several functionals alike. Growth counts as the film's where it's near its composition, the precursor doesn't go on depositing with its residues, and no one foreign solid stays favoured, with over one atom a nm² of its foreign elements on the face, through all the doses (in unlimited growth, the precursor's) of the last cycle, or of most of the last ones where they swing. One usually is after some dose, so a real film may be impure. Growth doesn't count as self-limited where a longer dose of the precursor, or of a co-reactant with Al or Zn, was found to raise the deposit steeply, to several layers. All four functionals put every checked deposition from a halide, a carbonyl or RuO4 too far uphill, by about half of its enthalpy's mean size, so a lack of growth, or etching, may be false even where they agree. This model missed our pass mark against published processes (70% of each outcome right, and temperatures within 50 K, better than guessing their median and 75% in order). So did an earlier version, whose cases guided its changes. It ran at its own doses, on flat faces, and is fitted to no case, but wasn't built blind to any. Growth counted, self-limited or not, at any temperature that the paper tried, unless one foreign solid stayed favoured. The figures are rev-vdW-DF2's. Its new cases are too few for a pass. Of 6 processes that grew the metal, it grew it in 3, but all of those are just old cases with one more dose. In 6 that grew an oxide or a nitride, it grew no metal, but nothing else either. For 7 precursors, its temperatures of decomposition were a mean 219 K from the published ones (42% of the absolute temperature; +162 K with its sign), or 120 K (23%; +40 K) if their carbon can become graphite, against 85 K for guessing their median. Many of the published ones are only upper bounds, and one is disputed. On the old cases, which are no test of the changes, it grew the metal in 19 of the 24 that did (RPBE in 4, and rev-vdW-DF2 in 2 if every adsorbate crowds every other), and wrongly in 3 of the 11 that didn't. It was off by 78 K (16%; +58 K) in 18 lowest reported temperatures of growth, against 47 K for guessing, and by 267 K (50%; +255 K) in 8 of decomposition, or 126 K (24%; +37 K) with graphite, against 86 K. Temperatures outside 50 to 650 °C count as those ends, and without graphite 9 of the 15 precursors didn't decompose below 650 °C. Most of the processes that grew the metal burn the ligands of Ru, Rh or Ir, and none confirms the model's growth from a chloride, or of a silicide or an aluminide. The model also missed our pass mark on published processes for Co, Cu, Ni, Pt, W and four nitrides, with no silicide or aluminide among them. They were listed beforehand, but the model was then changed after runs on closely related cycles, and a few weren't calculated. In rev-vdW-DF2 it grew the metal in 13 of 15 that did (7 if every adsorbate crowds every other, and 4 in RPBE), though two of those were only a Cu precursor's own decomposition. The count stayed at 13 until more of nitrogen's steps were added, which made it 14, but that came after these results had been seen, so the gain is no test. It grew the metal in just 2 of 12 more that had been set aside as poorer tests. It grew a conducting nitride in 2 of 10 that did, and only from 450 °C. Of 28 that gave an oxide, another nitride or nothing, it wrongly grew the conductor in 11 (4 with that crowding), and nothing in 14. With O₂ or O₃ as the only co-reactant, all 12 processes of Co, Cu, Ni and W really gave oxides, but it gave the metal in 7. It was off by a mean 122 K (23% of the absolute temperature; +89 K with its sign) in 11 lowest reported temperatures of growth, most of all on the nitrides, against 79 K for guessing their median. In 11 temperatures of decomposition, many only bounds and none on Cu or Ni, it was off by 264 K (51%; +264 K), or 135 K (26%; +84 K) with graphite, against 66 K. Those figures count as 650 °C the 2 that didn't grow below that, and the 7 that didn't decompose (1 with graphite)."], "members": [{"member": "(CH3)2NNH2", "note": "WBr4 (which is assumed to be as volatile as WCl4) leaves as fast as its vapour pressure in the model allows at 150 °C in rev-vdW-DF2; 200 °C in optB88-vdW. That rate is an upper bound, and the pressure can be several powers of ten off, so any etching, onset or end of growth there is unsure. Up to 400 °C the film is etched as WBr4 (which is assumed to be as volatile as WCl4) in only some functionals (375 to 400 °C in RPBE), so that may be their error.", "rev-vdW-DF2": 0.0, "r²SCAN+rVV10": 0.0, "optB88-vdW": 0.0, "RPBE": 0.0}, {"member": "(CH3)3CNH2", "note": "WBr4 (which is assumed to be as volatile as WCl4) leaves as fast as its vapour pressure in the model allows at 150 °C in rev-vdW-DF2; 200 °C in optB88-vdW. That rate is an upper bound, and the pressure can be several powers of ten off, so any etching, onset or end of growth there is unsure. Up to 400 °C the film is etched as WBr4 (which is assumed to be as volatile as WCl4) in only some functionals (375 to 400 °C in RPBE), so that may be their error.", "rev-vdW-DF2": 0.0, "r²SCAN+rVV10": 0.0, "optB88-vdW": 0.0, "RPBE": 0.0}, {"member": "Al(CH3)3", "note": "WBr4 (which is assumed to be as volatile as WCl4) leaves as fast as its vapour pressure in the model allows at 150 °C in rev-vdW-DF2; 200 °C in optB88-vdW. That rate is an upper bound, and the pressure can be several powers of ten off, so any etching, onset or end of growth there is unsure.", "rev-vdW-DF2": 0.0, "r²SCAN+rVV10": 0.0, "optB88-vdW": 0.0, "RPBE": 0.0}, {"member": "AlH3(N(CH3)3)", "note": "With shared crowding, 225 K. WBr4 (which is assumed to be as volatile as WCl4) leaves as fast as its vapour pressure in the model allows at 125 to 150 °C in rev-vdW-DF2; 75 to 125 °C in r²SCAN+rVV10; 150 to 200 °C in optB88-vdW. That rate is an upper bound, and the pressure can be several powers of ten off, so any etching, onset or end of growth there is unsure. At 75 °C in rev-vdW-DF2 the cycles don't settle, but swing, and their mean is given. Such swings need the model's uniform layer, and may not be real. Whether the film grows up to 400 °C in rev-vdW-DF2 is reversed if a metal atom can join or leave the film with one halogen, as at a kink.", "rev-vdW-DF2": 0.0, "r²SCAN+rVV10": 0.0, "optB88-vdW": 0.0, "RPBE": 0.0}, {"member": "B2H6", "note": "WBr4 (which is assumed to be as volatile as WCl4) leaves as fast as its vapour pressure in the model allows at 150 °C in rev-vdW-DF2; 175 to 225 °C in optB88-vdW. That rate is an upper bound, and the pressure can be several powers of ten off, so any etching, onset or end of growth there is unsure.", "rev-vdW-DF2": 0.0, "r²SCAN+rVV10": 0.0, "optB88-vdW": 0.0, "RPBE": 0.0}, {"member": "CH3CH(CH3)OH", "note": "WBr4 (which is assumed to be as volatile as WCl4) leaves as fast as its vapour pressure in the model allows at 150 °C in rev-vdW-DF2; 200 °C in optB88-vdW. That rate is an upper bound, and the pressure can be several powers of ten off, so any etching, onset or end of growth there is unsure. Up to 400 °C the film is etched as WBr4 (which is assumed to be as volatile as WCl4) in only some functionals (375 to 400 °C in RPBE), so that may be their error.", "rev-vdW-DF2": 0.0, "r²SCAN+rVV10": 0.0, "optB88-vdW": 0.0, "RPBE": 0.0}, {"member": "CH3CH2I and then H2", "note": "Its outcome depends on steps whose tops weren't found. WBr4 (which is assumed to be as volatile as WCl4) leaves as fast as its vapour pressure in the model allows at 150 °C in rev-vdW-DF2; 200 °C in optB88-vdW. That rate is an upper bound, and the pressure can be several powers of ten off, so any etching, onset or end of growth there is unsure. Up to 400 °C the film is etched as WBr4 (which is assumed to be as volatile as WCl4) in only some functionals (375 to 400 °C in RPBE), so that may be their error.", "rev-vdW-DF2": 0.0, "r²SCAN+rVV10": 0.0, "optB88-vdW": 0.0, "RPBE": 0.0}, {"member": "CH3CH2OH", "note": "WBr4 (which is assumed to be as volatile as WCl4) leaves as fast as its vapour pressure in the model allows at 150 °C in rev-vdW-DF2; 200 °C in optB88-vdW. That rate is an upper bound, and the pressure can be several powers of ten off, so any etching, onset or end of growth there is unsure. Up to 400 °C the film is etched as WBr4 (which is assumed to be as volatile as WCl4) in only some functionals (375 to 400 °C in RPBE), so that may be their error.", "rev-vdW-DF2": 0.0, "r²SCAN+rVV10": 0.0, "optB88-vdW": 0.0, "RPBE": 0.0}, {"member": "CH3OH", "note": "WBr4 (which is assumed to be as volatile as WCl4) leaves as fast as its vapour pressure in the model allows at 150 °C in rev-vdW-DF2; 200 °C in optB88-vdW. That rate is an upper bound, and the pressure can be several powers of ten off, so any etching, onset or end of growth there is unsure. Up to 400 °C the film is etched as WBr4 (which is assumed to be as volatile as WCl4) in only some functionals (375 to 400 °C in RPBE), so that may be their error.", "rev-vdW-DF2": 0.0, "r²SCAN+rVV10": 0.0, "optB88-vdW": 0.0, "RPBE": 0.0}, {"member": "H2", "note": "With shared crowding, 0 K. Its outcome depends on steps whose tops weren't found. WBr4 (which is assumed to be as volatile as WCl4) leaves as fast as its vapour pressure in the model allows at 150 °C in rev-vdW-DF2; 200 °C in optB88-vdW. That rate is an upper bound, and the pressure can be several powers of ten off, so any etching, onset or end of growth there is unsure. Growth counts as self-limited at 525 °C in rev-vdW-DF2; 575 to 600 °C in r²SCAN+rVV10, though it's unlimited at a lower temperature. Only thresholds tell the two apart, so it may still rise in step with the dose. Up to 400 °C the film is etched as WBr4 (which is assumed to be as volatile as WCl4) in only some functionals (375 to 400 °C in RPBE), so that may be their error.", "rev-vdW-DF2": 25.0, "r²SCAN+rVV10": 0.0, "optB88-vdW": 0.0, "RPBE": 0.0}, {"member": "H2O", "note": "WBr4 (which is assumed to be as volatile as WCl4) leaves as fast as its vapour pressure in the model allows at 150 °C in rev-vdW-DF2; 200 °C in optB88-vdW. That rate is an upper bound, and the pressure can be several powers of ten off, so any etching, onset or end of growth there is unsure. Near or below the simulated amounts of O*, DFT's layers rebuild the face or react, so their saturation is unsure, and a real face may go on reacting.", "rev-vdW-DF2": 0.0, "r²SCAN+rVV10": 0.0, "optB88-vdW": 0.0, "RPBE": 0.0}, {"member": "HCHO", "note": "WBr4 (which is assumed to be as volatile as WCl4) leaves as fast as its vapour pressure in the model allows at 150 °C in rev-vdW-DF2; 200 °C in optB88-vdW. That rate is an upper bound, and the pressure can be several powers of ten off, so any etching, onset or end of growth there is unsure. Near or below the simulated amounts of O*, DFT's layers rebuild the face or react, so their saturation is unsure, and a real face may go on reacting.", "rev-vdW-DF2": 0.0, "r²SCAN+rVV10": 0.0, "optB88-vdW": 0.0, "RPBE": 0.0}, {"member": "HCOOH", "note": "WBr4 (which is assumed to be as volatile as WCl4) leaves as fast as its vapour pressure in the model allows at 150 °C in rev-vdW-DF2; 200 °C in optB88-vdW. That rate is an upper bound, and the pressure can be several powers of ten off, so any etching, onset or end of growth there is unsure. Near or below the simulated amounts of O*, DFT's layers rebuild the face or react, so their saturation is unsure, and a real face may go on reacting.", "rev-vdW-DF2": 0.0, "r²SCAN+rVV10": 0.0, "optB88-vdW": 0.0, "RPBE": 0.0}, {"member": "HI and then H2", "note": "With shared crowding, 125 K. Its outcome depends on steps whose tops weren't found. WBr4 (which is assumed to be as volatile as WCl4) leaves as fast as its vapour pressure in the model allows at 150 °C in rev-vdW-DF2; 75 °C in r²SCAN+rVV10; 175 to 200 °C in optB88-vdW. That rate is an upper bound, and the pressure can be several powers of ten off, so any etching, onset or end of growth there is unsure. Up to 400 °C the film is etched as WBr4 (which is assumed to be as volatile as WCl4) in only some functionals (400 °C in RPBE), so that may be their error.", "rev-vdW-DF2": 250.0, "r²SCAN+rVV10": 150.0, "optB88-vdW": 250.0, "RPBE": 175.0}, {"member": "N2H4", "note": "WBr4 (which is assumed to be as volatile as WCl4) leaves as fast as its vapour pressure in the model allows at 150 °C in rev-vdW-DF2; 200 °C in optB88-vdW. That rate is an upper bound, and the pressure can be several powers of ten off, so any etching, onset or end of growth there is unsure. Up to 400 °C the film is etched as WBr4 (which is assumed to be as volatile as WCl4) in only some functionals (375 to 400 °C in RPBE), so that may be their error. Near or below the simulated amounts of NH* and N*, DFT's layers rebuild the face or react, so their saturation is unsure, and a real face may go on reacting.", "rev-vdW-DF2": 0.0, "r²SCAN+rVV10": 0.0, "optB88-vdW": 0.0, "RPBE": 0.0}, {"member": "NH3", "note": "WBr4 (which is assumed to be as volatile as WCl4) leaves as fast as its vapour pressure in the model allows at 150 °C in rev-vdW-DF2; 200 °C in optB88-vdW. That rate is an upper bound, and the pressure can be several powers of ten off, so any etching, onset or end of growth there is unsure. Up to 400 °C the film is etched as WBr4 (which is assumed to be as volatile as WCl4) in only some functionals (375 to 400 °C in RPBE), so that may be their error. Near or below the simulated amounts of NH* and N*, DFT's layers rebuild the face or react, so their saturation is unsure, and a real face may go on reacting.", "rev-vdW-DF2": 0.0, "r²SCAN+rVV10": 0.0, "optB88-vdW": 0.0, "RPBE": 0.0}, {"member": "NH3 and then H2", "note": "Its outcome depends on steps whose tops weren't found. WBr4 (which is assumed to be as volatile as WCl4) leaves as fast as its vapour pressure in the model allows at 150 °C in rev-vdW-DF2; 200 °C in optB88-vdW. That rate is an upper bound, and the pressure can be several powers of ten off, so any etching, onset or end of growth there is unsure. Growth counts as self-limited at 525 °C in rev-vdW-DF2; 575 to 600 °C in r²SCAN+rVV10, though it's unlimited at a lower temperature. Only thresholds tell the two apart, so it may still rise in step with the dose. Up to 400 °C the film is etched as WBr4 (which is assumed to be as volatile as WCl4) in only some functionals (375 to 400 °C in RPBE), so that may be their error. Near or below the simulated amounts of NH* and N*, DFT's layers rebuild the face or react, so their saturation is unsure, and a real face may go on reacting.", "rev-vdW-DF2": 25.0, "r²SCAN+rVV10": 0.0, "optB88-vdW": 0.0, "RPBE": 0.0}, {"member": "O2", "note": "WBr4 (which is assumed to be as volatile as WCl4) leaves as fast as its vapour pressure in the model allows at 150 °C in rev-vdW-DF2; 200 °C in optB88-vdW. That rate is an upper bound, and the pressure can be several powers of ten off, so any etching, onset or end of growth there is unsure. Near or below the simulated amounts of O*, DFT's layers rebuild the face or react, so their saturation is unsure, and a real face may go on reacting.", "rev-vdW-DF2": 0.0, "r²SCAN+rVV10": 0.0, "optB88-vdW": 0.0, "RPBE": 0.0}, {"member": "O2 and then CH3OH", "note": "WBr4 (which is assumed to be as volatile as WCl4) leaves as fast as its vapour pressure in the model allows at 150 °C in rev-vdW-DF2; 200 °C in optB88-vdW. That rate is an upper bound, and the pressure can be several powers of ten off, so any etching, onset or end of growth there is unsure. Near or below the simulated amounts of O*, DFT's layers rebuild the face or react, so their saturation is unsure, and a real face may go on reacting.", "rev-vdW-DF2": 0.0, "r²SCAN+rVV10": 0.0, "optB88-vdW": 0.0, "RPBE": 0.0}, {"member": "O2 and then H2", "note": "WBr4 (which is assumed to be as volatile as WCl4) leaves as fast as its vapour pressure in the model allows at 150 °C in rev-vdW-DF2; 200 °C in optB88-vdW. That rate is an upper bound, and the pressure can be several powers of ten off, so any etching, onset or end of growth there is unsure. Near or below the simulated amounts of O*, DFT's layers rebuild the face or react, so their saturation is unsure, and a real face may go on reacting.", "rev-vdW-DF2": 0.0, "r²SCAN+rVV10": 0.0, "optB88-vdW": 0.0, "RPBE": 0.0}, {"member": "O2 and then NH3", "note": "WBr4 (which is assumed to be as volatile as WCl4) leaves as fast as its vapour pressure in the model allows at 150 °C in rev-vdW-DF2; 200 °C in optB88-vdW. That rate is an upper bound, and the pressure can be several powers of ten off, so any etching, onset or end of growth there is unsure. Near or below the simulated amounts of NH*, N* and O*, DFT's layers rebuild the face or react, so their saturation is unsure, and a real face may go on reacting.", "rev-vdW-DF2": 0.0, "r²SCAN+rVV10": 0.0, "optB88-vdW": 0.0, "RPBE": 0.0}, {"member": "Si2H6", "note": "With shared crowding, 0 K. At 300 °C rev-vdW-DF2 favours solid WSi2 after Si2H6, by 0.54 eV an atom. The model keeps such atoms on top, for another dose to remove, so a real film may be less pure, or that solid. WBr4 (which is assumed to be as volatile as WCl4) leaves as fast as its vapour pressure in the model allows at 150 to 175 °C in rev-vdW-DF2; 75 and 125 °C in r²SCAN+rVV10; 150 to 225 °C in optB88-vdW. That rate is an upper bound, and the pressure can be several powers of ten off, so any etching, onset or end of growth there is unsure. ", "rev-vdW-DF2": 250.0, "r²SCAN+rVV10": 200.0, "optB88-vdW": 275.0, "RPBE": 375.0}, {"member": "SiH(CH3)3", "note": "WBr4 (which is assumed to be as volatile as WCl4) leaves as fast as its vapour pressure in the model allows at 150 °C in rev-vdW-DF2; 200 °C in optB88-vdW. That rate is an upper bound, and the pressure can be several powers of ten off, so any etching, onset or end of growth there is unsure.", "rev-vdW-DF2": 0.0, "r²SCAN+rVV10": 0.0, "optB88-vdW": 0.0, "RPBE": 0.0}, {"member": "SiH4", "note": "With shared crowding, 0 K. At 300 °C rev-vdW-DF2 favours solid WSi2 after SiH4, by 0.72 eV an atom. The model keeps such atoms on top, for another dose to remove, so a real film may be less pure, or that solid. WBr4 (which is assumed to be as volatile as WCl4) leaves as fast as its vapour pressure in the model allows at 150 to 175 °C in rev-vdW-DF2; 75 and 125 °C in r²SCAN+rVV10; 150 to 225 °C in optB88-vdW. That rate is an upper bound, and the pressure can be several powers of ten off, so any etching, onset or end of growth there is unsure. ", "rev-vdW-DF2": 250.0, "r²SCAN+rVV10": 200.0, "optB88-vdW": 275.0, "RPBE": 375.0}, {"member": "Zn(C2H5)2", "note": "WBr4 (which is assumed to be as volatile as WCl4) or Zn leaves as fast as its vapour pressure in the model allows at 150 °C in rev-vdW-DF2; 75 and 200 °C in r²SCAN+rVV10; 200 °C in optB88-vdW. That rate is an upper bound, and the pressure can be several powers of ten off, so any etching, onset or end of growth there is unsure.", "rev-vdW-DF2": 0.0, "r²SCAN+rVV10": 0.0, "optB88-vdW": 0.0, "RPBE": 0.0}, {"member": "chd", "note": "WBr4 (which is assumed to be as volatile as WCl4) leaves as fast as its vapour pressure in the model allows at 150 °C in rev-vdW-DF2; 200 °C in optB88-vdW. That rate is an upper bound, and the pressure can be several powers of ten off, so any etching, onset or end of growth there is unsure. Up to 400 °C the film is etched as WBr4 (which is assumed to be as volatile as WCl4) in only some functionals (375 to 400 °C in RPBE), so that may be their error.", "rev-vdW-DF2": 0.0, "r²SCAN+rVV10": 0.0, "optB88-vdW": 0.0, "RPBE": 0.0}], "agreement": {"margin": 25.0, "all methods but RPBE": {"on_each_member's_sign": {"agree": 3, "disagree": 0, "too_close_to_tell": 23}, "on_each_pair's_order": {"agree": 69, "disagree": 0, "too_close_to_tell": 256}}, "all methods": {"on_each_member's_sign": {"agree": 3, "disagree": 0, "too_close_to_tell": 23}, "on_each_pair's_order": {"agree": 69, "disagree": 0, "too_close_to_tell": 256}}, "r²SCAN+rVV10 against rev-vdW-DF2": {"on_each_member's_sign": {"agree": 3, "disagree": 0, "too_close_to_tell": 23}, "on_each_pair's_order": {"agree": 69, "disagree": 0, "too_close_to_tell": 256}, "mean_difference": -9.62, "mean_absolute_difference_as_percent_of_the_mean_size": 31.2, "mean_absolute_difference_in_changes_between_members_as_percent_of_their_mean_size": 30.9}, "optB88-vdW against rev-vdW-DF2": {"on_each_member's_sign": {"agree": 3, "disagree": 0, "too_close_to_tell": 23}, "on_each_pair's_order": {"agree": 69, "disagree": 0, "too_close_to_tell": 256}, "mean_difference": 0.0, "mean_absolute_difference_as_percent_of_the_mean_size": 12.5, "mean_absolute_difference_in_changes_between_members_as_percent_of_their_mean_size": 13.2}, "RPBE against rev-vdW-DF2": {"on_each_member's_sign": {"agree": 3, "disagree": 0, "too_close_to_tell": 23}, "on_each_pair's_order": {"agree": 69, "disagree": 0, "too_close_to_tell": 256}, "mean_difference": 4.81, "mean_absolute_difference_as_percent_of_the_mean_size": 46.9, "mean_absolute_difference_in_changes_between_members_as_percent_of_their_mean_size": 49.4}}}]}